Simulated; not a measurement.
{"property": "nucleation of a metal on a surface: a small cluster, flat against heaped", "metal": "Au", "atoms": 3, "substrate": "bare ZrN(100)", "series": ["Au clusters on bare ZrN(100), by the number of atoms", "Clusters of 3 atoms on bare ZrN(100), by the metal", "Clusters of 3 Au atoms, by the substrate"], "slab": "The slab was cut from the bulk crystal, with 4 atomic layers. The lowest 2 are held at the bulk's places. Its cell has 104 atoms. ", "method": "Plane-wave PAW DFT, with a dipole correction, a 3×3 k-mesh and 0.15 eV of Gaussian smearing, from which the energies are extrapolated to none. r²SCAN+rVV10 (cutoff 510 eV) chose the structures. RPBE (510 eV) and PBEsol (510 eV) relaxed those again wherever they give a value, with no wider search. All are on r²SCAN+rVV10's lattice. In the DFT code each final energy had a search for lower electronic states with collinear spins, which doesn't try every magnetic order. There is no spin–orbit, zero-point or thermal term, and no vibrations were calculated. The free atom is in each method's lowest state, which needn't be the real atom's.", "search": "The learned potentials PET-MAD-S v1.6.0 and PET-OMat-S v1.0.0 (with D3) and a third one relaxed 370 random, grown and altered starts, and any that split or came within 4.3 Å of its periodic image was dropped. r²SCAN+rVV10 at 450 eV on a 2×2 k-mesh shifted off Γ began to relax 13 of their low structures, and went on with 8, of which 4 had the full settings. A potential also chose some of the relaxations' steps, but every structure here ends on DFT's own forces (at most 0.06 eV/Å, or 0.08 in the other relaxed methods).", "definitions": "A cluster is heaped if an atom sits on top of others, or stands over 1.2 Å above one and clearly further from the slab, so an upright one counts. Any other is called flat, and can be tilted, puckered or even three-dimensional. Either may be a saddle. One under which a bond of the slab has parted counts apart, as reacted. Reactions, alloying and defects weren't searched for. But for their difference, the energies are of the lower of flat and heaped, and a positive binding is a gain.", "known_errors": "This method missed our own marks against measurements. In r²SCAN+rVV10, dimers' binding on metals had a median error of 47% (0.09 eV; always guessing the measured median gives 34%), too strong in 6 of 14, with the right sign in 10 of 11 changes over 0.1 eV. Lone atoms' binding, nearly all on metals, had a median error of 26% (0.53 eV; always guessing the measured median gives 15%), too strong in 21 of 26, with the right sign in 48 of 62 changes over 0.1 eV. Whether the flat cluster of six is the lower gave the observed wetting in 50 of 59 pairs, and wrongly said 'wets' in 9 and 'does not wet' in 0, while guessing that metals alone are wetted gets 50. No nitride, silica or passivated face was among these. A search of twice the effort from another seed, on 25 random pairs of this sort, ended over 0.1 eV lower for 8 of 129 structures and as much higher for 1 (by at most 1.2 eV, or 11% of that one's binding against free atoms). It found 6 forms that the first hadn't, and missed 3. With a denser mesh (and a metal one layer thicker) or a wider sheet, the binding per atom of 12 clusters of four against free atoms moved by at most 0.09 eV (2%). Heaped less flat moved by at most 0.11 eV (10% of its mean size), but for one case whose new search missed the lowest heap, by 2.0 eV.", "doubts": ["Some of these results are doubtful; see the notes after them."], "energies_eV": {"binding per atom, against lone adatoms": {"r²SCAN+rVV10": 0.06, "RPBE": -0.09, "PBEsol": 0.05}, "binding of the last atom, against a lone adatom": {"r²SCAN+rVV10": 0.08, "RPBE": -0.14, "PBEsol": 0.06}, "energy per atom over the bulk metal": {"r²SCAN+rVV10": 0.25, "RPBE": -0.09, "PBEsol": 0.46}, "binding per atom, against free atoms": {"r²SCAN+rVV10": 3.57, "RPBE": 2.55, "PBEsol": 3.28}}, "agreement_on_the_sign": {"binding per atom, against lone adatoms": "the methods disagree"}, "forms_not_found": {"heaped": "Of the heaped structures that r²SCAN+rVV10 followed, 4 became flat."}, "structures_in_r²SCAN+rVV10": {"surface_cell_ang": [[11.67, 0.0], [0.0, 11.67]], "flat": {"shape": "planar", "raised_atoms": 0, "distances_between_neighbours_ang": [2.85, 2.85], "each_atom's_nearest_in_the_slab_ang": ["Zr 2.83, Zr 2.89, N 3.08, N 3.12", "Zr 2.83, Zr 2.89, N 3.08, N 3.12", "Zr 2.73"], "heights_over_the_clean_slab's_highest_atom_but_H_ang": [2.45, 2.45, 2.5], "largest_move_of_a_slab_atom_but_H_ang": 0.35, "bader_charge_e": -1.9, "atoms'_Hirshfeld_moments_muB": [0.0, 0.0, 0.0], "moment_of_the_cell_muB": 0.0, "work_function_eV": 3.61, "binding_within_the_cluster_lifted_off_and_frozen_eV": 3.22, "binding_of_that_frozen_cluster_to_the_slab_eV": 7.5, "distance_to_its_periodic_image_ang": 8.8, "atoms_from_its_middle_ang": ["Au -0.39 -1.91 -0.02", "Au 1.61 1.10 -0.02", "Au -1.22 0.81 0.03"], "nearest_slab_atoms_ang": ["Zr -2.13 1.42 -2.47", "Zr 2.40 2.28 -2.47", "Zr -1.18 -3.09 -2.47", "Zr 0.55 -0.37 -2.26", "N 1.10 -2.64 -2.61", "N 2.86 0.00 -2.61", "N 0.14 1.87 -2.66", "N -1.67 -0.85 -2.66"]}}, "lone_adatom": {"binding_against_the_free_atom_eV": {"r²SCAN+rVV10": 3.52, "RPBE": 2.64, "PBEsol": 3.23}, "in_r²SCAN+rVV10": {"each_atom's_nearest_in_the_slab_ang": ["Zr 2.91, Zr 2.91, N 3.04, N 3.04"], "heights_over_the_clean_slab's_highest_atom_but_H_ang": [2.4], "largest_move_of_a_slab_atom_but_H_ang": 0.15, "bader_charge_e": -0.73, "atoms'_Hirshfeld_moments_muB": [0.0], "moment_of_the_cell_muB": 0.0, "work_function_eV": 2.89}}, "free_atom's_unpaired_electrons": {"r²SCAN+rVV10": 1.0, "RPBE": 1.0, "PBEsol": 1.0}, "bulk_metal_cohesive_energy_eV": {"r²SCAN+rVV10": 3.82, "RPBE": 2.46, "PBEsol": 3.73}, "clean_slab_in_r²SCAN+rVV10": {"work_function_eV": 2.29}, "other_runs": "Those of the lone adatom, the clean slab and the other references are in this pair's record of two atoms, and each smaller cluster's in its own.", "notes_on_the_results": {"doubts": ["The program questioned the state or energy of the heaped cluster of 2 in r²SCAN+rVV10 (density_in_vacuum), the heaped cluster of 2 in RPBE (density_in_vacuum) and the heaped cluster of 2 in PBEsol (density_in_vacuum)."]}, "run_times": ["relaxations with a learned potential, and not DFT, 3 runs (107 atoms): 2 to 6 s each on one shared H100.", "search for a cluster's structures on the learned potential PET-MAD-S v1.6.0 (107 atoms): 590 s on 8 vCPUs (AMD EPYC).", "search for a cluster's structures on the learned potential PET-OMat-S v1.0.0 (107 atoms): 623 s on 8 vCPUs (AMD EPYC).", "r²SCAN+rVV10 points of a first look at a cluster, in the DFT code, 4 runs (107 atoms): 95 to 200 s each on 8 vCPUs (AMD EPYC, AMD EPYC 9755, Intel Xeon).", "r²SCAN+rVV10 points of a first look at a cluster (first steps chosen on PET-MAD-S v1.6.0, corrected to them), in the DFT code, 3 runs (107 atoms): 106 to 203 s each on 8 vCPUs (AMD EPYC, AMD EPYC 9755, Intel Xeon).", "r²SCAN+rVV10 points of a first look at a cluster (first steps chosen on PET-OMat-S v1.0.0, corrected to them), in the DFT code, 6 runs (107 atoms): 127 to 345 s each on 8 vCPUs (AMD EPYC, AMD EPYC 9755, Intel Xeon).", "r²SCAN+rVV10 points that relax a cluster (first steps chosen on PET-OMat-S v1.0.0, corrected to them), in the DFT code, 2 runs (107 atoms): 1,017 to 1,088 s each on 8 vCPUs (AMD EPYC 9755, Intel Xeon).", "r²SCAN+rVV10 points that relax a cluster, with the search for lower states (first steps chosen on PET-MAD-S v1.6.0, corrected to them), in the DFT code, 2 runs (107 atoms): 862 to 1,455 s each on 32 vCPUs (AMD EPYC, AMD EPYC 9755).", "r²SCAN+rVV10 points that relax a cluster, with the search for lower states, in the DFT code, 3 runs (107 atoms): 1,064 to 2,143 s each on 32 vCPUs (AMD EPYC, Intel Xeon).", "r²SCAN+rVV10 points that relax a cluster, with the search for lower states (first steps chosen on PET-OMat-S v1.0.0, corrected to them), in the DFT code (107 atoms): 885 s on 32 vCPUs (AMD EPYC).", "RPBE points that relax a cluster, with the search for lower states (first steps chosen on PET-MAD-S v1.6.0, corrected to them), in the DFT code (107 atoms): 700 s on 32 vCPUs (AMD EPYC 9755).", "PBEsol points that relax a cluster, with the search for lower states (first steps chosen on PET-MAD-S v1.6.0, corrected to them), in the DFT code (107 atoms): 429 s on 32 vCPUs (AMD EPYC 9755).", "r²SCAN+rVV10 single points of a cluster lifted off its slab, with the search for lower states, in the DFT code (3 atoms): 82 s on 8 vCPUs (AMD EPYC 9755)."]}